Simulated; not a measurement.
{"title": "Ordered monolayers of R–CH=CH₂ (R = phenyl) on Ge(100)-(2×1), with one H on each dimer atom", "method": "Plane-wave PAW DFT in VASP 6.6.1, at 0 K with no vibrations. rev-vdW-DF2 relaxed the structures, and r²SCAN+rVV10, optB88-vdW and BEEF-vdW are single points on those. The three vdW-DFs use VASP's recommended PAW datasets at 500 eV, and r²SCAN+rVV10 harder ones at 600 eV. The single points have real-space projectors, a dipole correction and on a metal a finer mesh of k-points than the relaxations. Smearing is Gaussian, of 0.15 eV on a metal and otherwise 0.03, and energies are extrapolated to none. At each density, rigid molecules with extended chains were packed from random starts, the learned potential PET-MAD-S with D3 relaxed and varied the best of those, and DFT relaxed the lowest few. The free molecule is the lowest of up to four conformers, with its chain extended.", "known_errors": "This kind of calculation missed our marks against measured monolayers, each of which was compared at its measured density, or else at the one with the lowest energy per molecule. For 33 layers the change of work function was off by 0.5 to 0.6 eV (69 to 87%, by the functional), mostly too negative, which is about as poor as guessing one value. Only 8 of those were measured from a clean face, and there rev-vdW-DF2 was off by 0.4 eV (56%). The tilts of 22 were off by 23° (109%), mostly too large. The thicknesses of 13 were off by 18%, and the densities of 18 by 19%, both mostly too small. The energies are unchecked. A second, harder search of 55 random layers found a packing over 0.1 eV lower for 3 of them, by up to 0.3 eV (16%). It moved their changes of work function, which depend strongly on the packing, by about 0.14 eV (12%) on average, and by up to 1.6 eV. Finer k-points moved 16 layers' energies by at most 0.02 eV (0.3% on average). The layer is a perfect crystal with at most three molecules in its cell, on a flat face. So small a cell can space the heads unevenly, which overstates a layer's crowding. A real layer has disordered chains, domains and pinholes, and may rebuild the face, as thiolates do on Cu, Ag and Au by binding adatoms. The search started from the stated form of the head, with acidic protons free to move, so another form may be lower. No barrier to forming the layer, or to its falling apart, was calculated. The energies leave out the entropy that a gas loses on binding, and any solvent, so they don't by themselves say which density forms. ", "face": {"name": "Ge(100)-(2×1), with one H on each dimer atom", "made": "The slab was cut from the bulk crystal, with 7 atomic layers and an H-capped back. The lowest 2 layers and their H are held. It keeps the lattice constants of r²SCAN+rVV10, and was relaxed again in each layer's own cell."}, "molecule": {"formula": "C₈H₈", "smiles": "C=Cc1ccccc1", "R": "phenyl"}, "equation": "Ge–H* + R–CH=CH₂ → Ge–CH₂CH₂R*", "notation": "* marks what is on the face, and a negative energy is downhill from the clean face and the gas. A tilt is from the face's normal, and the thickness runs from the clean face's highest atom to each molecule's highest, both other than H, and is averaged over the cell's molecules. The change of work function is that of the vacuum level over the face, against that under the slab. It leaves out band bending.", "layers": [{"molecules_per_nm²": 3.13, "area_per_molecule_Å²": 32.0, "molecules_in_the_cell": 2, "k_points": "2×2", "energy_of_the_equation_per_molecule_eV": {"rev-vdW-DF2": -1.47, "r²SCAN+rVV10": -1.61, "optB88-vdW": -1.61, "BEEF-vdW": -1.18}, "energy_per_area_in_rev-vdW-DF2_eV_per_nm²": -4.6, "change_of_work_function_eV": {"rev-vdW-DF2": -0.51, "r²SCAN+rVV10": -0.5, "optB88-vdW": -0.52, "BEEF-vdW": -0.52}, "tilt_of_each_tail_degrees": [26, 26], "thickness_Å": 5.9, "each_molecule's_bonds_to_the_face_Å": ["C–Ge 2.00", "C–Ge 2.00"], "packings_relaxed_with_the_potential": 80, "DFT's_other_packings_above_it_eV_per_molecule": [0.02, 0.02]}], "structure_of_one_layer": {"molecules_per_nm²": 3.13, "cell_Å": [[5.657, -5.657, 0.0], [5.657, 5.657, 0.0], [0.0, 0.0, 36.0]], "atoms_Å": ["Ge 2.83 0.00 1.94 held", "H 1.98 -0.85 1.01 held", "H 3.68 0.85 1.01 held", "Ge 8.49 0.00 1.94 held", "H 7.64 -0.85 1.00 held", "H 9.33 0.85 1.00 held", "Ge 4.24 -1.41 3.35 held", "Ge 4.24 4.24 3.35 held", "Ge 5.68 -0.02 4.80", "Ge 5.63 -5.64 4.80", "Ge 7.07 -1.42 6.32", "Ge 1.42 -1.41 6.17", "Ge 8.49 -0.01 7.82", "Ge 2.83 0.00 7.58", "Ge 4.32 4.16 9.17", "Ge 4.16 -1.35 9.15", "Ge 0.52 -0.52 10.48", "Ge 5.10 0.53 10.43", "H 5.45 0.17 11.91", "Ge 5.66 2.83 1.94 held", "H 4.81 1.98 1.01 held", "H 6.51 3.68 1.01 held", "Ge 5.66 -2.83 1.94 held", "H 4.81 -3.67 1.00 held", "H 6.50 -1.98 1.00 held", "Ge 7.07 1.41 3.35 held", "Ge 1.41 1.41 3.35 held", "Ge 2.85 -2.85 4.80", "Ge 8.46 -2.81 4.80", "Ge 4.24 -4.24 6.32", "Ge 4.24 1.42 6.17", "Ge 5.66 -2.84 7.82", "Ge 5.66 2.83 7.58", "Ge 1.49 1.34 9.17", "Ge 6.99 1.47 9.15", "Ge 3.35 2.31 10.48", "Ge 7.93 3.35 10.43", "H 8.28 3.00 11.91", "C 5.90 5.68 12.38", "C 5.21 7.04 12.50", "C 5.18 7.67 13.88", "C 4.80 9.01 14.01", "C 4.73 9.63 15.25", "C 5.05 8.90 16.41", "C 5.44 7.57 16.29", "C 5.51 6.96 15.04", "H 5.32 4.89 12.89", "H 6.91 5.70 12.83", "H 4.17 6.95 12.13", "H 5.69 7.76 11.80", "H 4.56 9.59 13.11", "H 4.45 10.68 15.33", "H 5.01 9.39 17.39", "H 5.69 6.99 17.19", "H 5.80 5.90 14.97", "C 3.07 2.85 12.38", "C 2.38 4.21 12.50", "C 2.35 4.83 13.88", "C 2.68 4.12 15.04", "C 2.61 4.73 16.29", "C 2.23 6.07 16.41", "C 1.91 6.79 15.26", "C 1.98 6.18 14.01", "H 2.50 2.06 12.89", "H 4.08 2.87 12.83", "H 1.33 4.12 12.14", "H 2.85 4.93 11.80", "H 2.96 3.07 14.97", "H 2.86 4.16 17.19", "H 2.19 6.55 17.39", "H 1.63 7.85 15.33", "H 1.74 6.76 13.11"]}, "run_times": ["rev-vdW-DF2 relaxation of a molecule in VASP, with the learned potential PET-MAD-S choosing the steps (16 atoms): 182 s on 32 vCPUs (AMD EPYC).", "single points of a molecule in VASP, in rev-vdW-DF2, optB88-vdW, BEEF-vdW (16 atoms): 228 s on 32 vCPUs (AMD EPYC).", "single points of a molecule in VASP, in r²SCAN+rVV10 (16 atoms): 227 s on 32 vCPUs (AMD EPYC).", "search over packings with the learned potential PET-MAD-S and D3 (72 atoms): 407 s on 32 vCPUs (AMD EPYC).", "rev-vdW-DF2 relaxation in VASP, with the learned potential PET-MAD-S choosing the steps, 3 runs (72 atoms): 1,546 to 2,360 s each on 32 vCPUs (AMD EPYC).", "rev-vdW-DF2 relaxation in VASP, with the learned potential PET-MAD-S choosing the steps, 3 runs (40 atoms): 586 to 1,615 s each on 16 vCPUs (AMD EPYC).", "single points in VASP, in rev-vdW-DF2, optB88-vdW, BEEF-vdW (72 atoms): 1,359 s on 32 vCPUs (AMD EPYC).", "single points in VASP, in r²SCAN+rVV10, 2 runs (40 to 72 atoms): 515 to 961 s each on 32 vCPUs (AMD EPYC, Intel Xeon).", "single points in VASP, in rev-vdW-DF2, with spin (72 atoms): 564 s on 32 vCPUs (AMD EPYC).", "single points in VASP, in rev-vdW-DF2, optB88-vdW, BEEF-vdW (40 atoms): 1,706 s on 16 vCPUs (Intel Xeon)."]}